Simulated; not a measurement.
{"material": "Cmcm InPO₄(010) on P4₂/mbc PdSe(110)", "family": "junctions of semiconductors and insulators", "design": {"substrate": "PdSe", "film": "InPO4", "fit": 1}, "method": "One abrupt interface between two stoichiometric slabs in vacuum, at 0 K, with the film strained to the substrate. Indices are on the axes of each space group's standard setting. Each crystal was relaxed beforehand in r²SCAN+rVV10 in VASP. The learned potential PET-MAD ranked its faces and endings, and with D3 chose the arrangement, and but for magnetic metals and some other magnets set the film's thinning and inner displacements and each slab's far face, which DFT holds as they are. r²SCAN+rVV10 in our DFT code (PAW, 480 eV, dipole correction) relaxed up to 6 Å on each side of the interface, and the same atoms of each slab alone, for up to three pairs of endings. The values are those of the pair with the highest work of separation less the cost of its two cuts, which is the potential's less what the bare slabs gain in DFT. Band edges are those of the unstrained bulk crystals in HSE06, plus any spin–orbit shift from r²SCAN in VASP, lined up by the atoms' potentials in each slab's middle, and followed to the interface along any field there.", "check_against_measurements": {"summary": "The valence offsets were compared with published measurements on 103 pairs, whatever face was measured, and the conduction offsets on 40, many of them derived from measured gaps. They were 0.91 and 0.93 eV off (root mean square). Half of the valence offsets were within 0.38 eV, but 19 missed by over 1 eV, and the worst by 3.9 eV. Sorted afterwards, those with a face that is said to be made neutral by a partly filled plane, or with a warning of a field, did no better than predicting no change, and those with a gap of over 6 eV were about 1.2 eV off. The work and the dipole are unchecked. About a fifth of the library was added after this comparison: most of its magnets, ordered alloys and semimetals, every crystal of over 24 atoms, and those with Pr, Nd or a noble gas.", "properties": {"valence offset": {"bar": "missed, with a mean error in a change of 0.92 eV, against a bar of 0.35 and 1.76 for predicting no change", "least_change_taken_as_resolved": "0.95 eV"}, "conduction offset": {"bar": "missed, with a mean error in a change of 0.70 eV, against a bar of 0.35 and 1.42 for predicting no change", "least_change_taken_as_resolved": "0.95 eV"}}}, "warnings": ["Only those faces of PdSe that have small cells were tried, so it may have one of lower energy.", "Nothing tests how far the two crystals would react in time, or whether this interface could be grown. Other faces, endings or oxygen contents can give very different values."], "caution": "Some of these results are doubtful; see the notes after them.", "substrate": {"formula": "PdSe", "space_group": "P4_2/mbc", "lattice_lengths_A": [11.649, 11.649, 7.026], "face": "(110)", "cells_in_the_ending": 1, "outer_planes_before_relaxing": "Se₄, Pd₂ at 1.3 Å, Pd₂ at 1.6 Å, Pd₂ at 2.0 Å", "on_the_relaxed_bare_face": "each element's outermost atom lies at a depth of 0.0 Å for Se and 1.3 Å for Pd", "hse06_gap_eV": 0.91, "r2scan_rvv10_gap_without_spin_orbit_coupling_eV": 0.36, "spin_orbit_coupling_included": true, "bare_ionisation_energy_eV": 6.23, "bare_electron_affinity_eV": 5.32}, "film": {"formula": "InPO4", "space_group": "Cmcm", "lattice_lengths_A": [5.329, 7.944, 6.783], "face": "(010)", "cells_in_the_ending": 1, "outer_planes_before_relaxing": "O₂, P at 0.8 Å, In₂O₂ at 1.8 Å, O₂ at 2.2 Å", "on_the_relaxed_bare_face": "each element's outermost atom lies at a depth of 0.0 Å for O, 1.1 Å for P and 2.2 Å for In", "note": "The lattice lengths are the unstrained crystal's, and the bare levels the strained film's.", "hse06_gap_eV": 4.53, "r2scan_rvv10_gap_without_spin_orbit_coupling_eV": 3.34, "spin_orbit_coupling_included": true, "bare_ionisation_energy_eV": 9.89, "bare_electron_affinity_eV": 5.36}, "fit": "3 cells of InPO₄(010) on 1 of PdSe(110), with [001] along [001], in 115.7 Å² and 324 atoms; the film is strained by +3.6% and +3.0% in the plane and −2.7% along its normal", "values": {"valence_offset_eV": -2.03, "conduction_offset_eV": 1.59, "work_of_separation_J_per_m2": 0.66, "shortest_distance_across_A": 2.09, "interface_dipole_eV": 1.62, "alignment": "straddling (type I), with the lower conduction edge in PdSe and the higher valence edge in PdSe"}, "standard_errors": {}, "definitions": {"valence_offset_eV": "The film's valence edge less the substrate's.", "conduction_offset_eV": "The film's conduction edge less the substrate's.", "work_of_separation_J_per_m2": "The energy to part the interface into two relaxed slabs, with the film still strained.", "shortest_distance_across_A": "The shortest distance between an atom of the substrate and one of the film.", "interface_dipole_eV": "How far joining raises the film's levels against the substrate's, from where a common vacuum level puts them."}, "search": ["the learned potential PET-MAD, with D3's dispersion, relaxed 32 placings, and has a work of separation of 0.47 J/m² for this one", "PdSe ends, before relaxing and in one cell of its face, in Se₄, Pd₂ at 1.3 Å, Pd₂ at 1.6 Å, Pd₂ at 2.0 Å", "InPO₄ ends, before relaxing and in one cell of its face, in O₂, P at 0.8 Å, In₂O₂ at 1.8 Å, O₂ at 2.2 Å"], "other_endings": [], "bonding": "shortest distance across 2.09 Å (O–Pd, the film's atom first); contacts within 1.17 times their covalent radii and 0.7 Å of both atoms' shortest: O–Pd 2.6 per nm² at 2.09–2.25 Å, In–Se 3.5 per nm² at 2.66–2.70 Å", "structure": {"cell_A": [[7.026, 0.0, 0.0], [0.0, 16.474, 0.0], [0.0, 0.0, 60.48]], "symbols": "Se Se Se Se Pd Pd Pd Pd Pd Pd Pd Pd Se Se Se Se Se Se Pd Pd Pd Pd Pd Pd Se Se Se Se Pd Pd Se Se Se Se Se Se Pd Pd Pd Pd Pd Pd Pd Pd Se Se Se Se Se Se Se Se Pd Pd Pd Pd Pd Pd Pd Pd Se Se Se Se Se Se Pd Pd Pd Pd Pd Pd Se Se Se Se Pd Pd Se Se Se Se Se Se Pd Pd Pd Pd Pd Pd Pd Pd Se Se Se Se Se Se Se Se Pd Pd Pd Pd Pd Pd Pd Pd Se Se Se Se Se Se Pd Pd Pd Pd Pd Pd Se Se Se Se Pd Pd Se Se Se Se Se Se Pd Pd Pd Pd Pd Pd Pd Pd Se Se Se Se O O P O O In In O O P O O O O P O O In In O O P O O O O P O O In In O O P O O O O P O O In In O O P O O O O P O O In In O O P O O O O P O O In In O O P O O O O P O O In In O O P O O O O P O O In In O O P O O O O P O O In In O O P O O O O P O O In In O O P O O O O P O O In In O O P O O O O P O O In In O O P O O O O P O O In In O O P O O O O P O O In In O O P O O O O P O O In In O O P O O", "substrate_atoms": 144, "positions_from_the_learned_potential_A": [[5.35, 5.36, 7.33], [1.64, 5.36, 7.33], [1.83, 2.92, 7.31], [5.17, 2.92, 7.31], [3.49, 6.33, 8.66], [7.01, 1.94, 8.63], [3.5, 3.44, 9.04], [7.01, 4.82, 9.06], [7.0, 9.51, 10.3], [3.51, 15.45, 10.51], [1.29, 12.09, 10.41], [5.65, 12.08, 10.38], [1.89, 7.66, 10.17], [5.1, 7.66, 10.17], [1.6, 0.62, 10.18], [5.42, 0.61, 10.19], [5.25, 4.12, 10.57], [1.75, 4.12, 10.57], [0.0, 15.51, 11.15], [3.5, 9.2, 11.17], [1.77, 6.02, 12.06], [5.26, 2.23, 12.07], [1.75, 2.23, 12.07], [5.24, 6.02, 12.06], [1.79, 10.62, 12.14], [5.24, 14.0, 11.85], [1.79, 14.01, 11.85], [5.23, 10.61, 12.13], [7.02, 9.28, 13.0], [3.51, 15.28, 13.17], [1.76, 4.12, 13.65], [5.27, 4.12, 13.65], [5.09, 0.55, 13.81], [1.93, 0.55, 13.81], [5.44, 7.68, 13.81], [1.58, 7.68, 13.81], [5.27, 12.36, 13.92], [1.76, 12.36, 13.92], [0.0, 15.78, 14.73], [3.51, 8.94, 14.73], [3.51, 4.85, 15.14], [0.0, 3.38, 15.14], [3.51, 1.44, 15.48], [0.0, 6.8, 15.48], [5.44, 14.11, 15.62], [1.58, 14.11, 15.62], [1.93, 10.6, 15.62], [5.09, 10.6, 15.62], [1.58, 2.36, 16.73], [5.44, 2.36, 16.73], [5.09, 5.87, 16.73], [1.93, 5.87, 16.73], [3.51, 15.03, 16.87], [0.0, 9.68, 16.87], [3.51, 11.62, 17.21], [0.0, 13.09, 17.21], [0.0, 0.7, 17.62], [3.51, 7.54, 17.62], [1.76, 4.12, 18.44], [5.27, 4.12, 18.44], [1.93, 15.92, 18.54], [5.09, 15.92, 18.54], [1.58, 8.79, 18.54], [5.44, 8.79, 18.54], [5.27, 12.36, 18.7], [1.76, 12.36, 18.7], [0.0, 7.2, 19.56], [3.51, 1.04, 19.56], [1.76, 14.21, 20.29], [5.27, 10.5, 20.29], [1.76, 10.5, 20.29], [5.27, 14.21, 20.29], [1.76, 2.53, 20.29], [5.27, 5.71, 20.29], [1.76, 5.71, 20.29], [5.27, 2.53, 20.29], [0.0, 1.04, 21.03], [3.51, 7.2, 21.03], [1.76, 12.36, 21.88], [5.27, 12.36, 21.88], [5.09, 8.79, 22.05], [1.93, 8.79, 22.05], [5.44, 15.92, 22.05], [1.58, 15.92, 22.05], [5.27, 4.12, 22.15], [1.76, 4.12, 22.15], [0.0, 7.54, 22.97], [3.51, 0.7, 22.97], [3.51, 13.09, 23.37], [0.0, 11.62, 23.37], [3.51, 9.68, 23.71], [0.0, 15.03, 23.71], [5.44, 5.87, 23.86], [1.58, 5.87, 23.86], [1.93, 2.36, 23.86], [5.09, 2.36, 23.86], [1.58, 10.6, 24.97], [5.44, 10.6, 24.97], [5.09, 14.11, 24.97], [1.93, 14.11, 24.97], [3.51, 6.8, 25.11], [0.0, 1.44, 25.11], [3.51, 3.38, 25.45], [0.0, 4.85, 25.45], [0.0, 8.94, 25.85], [3.51, 15.78, 25.85], [1.76, 12.36, 26.67], [5.27, 12.36, 26.67], [1.93, 7.68, 26.78], [5.09, 7.68, 26.78], [1.58, 0.55, 26.78], [5.44, 0.55, 26.78], [5.27, 4.12, 26.94], [1.76, 4.12, 26.94], [0.01, 15.41, 27.78], [3.5, 9.28, 27.72], [1.74, 5.98, 28.5], [5.27, 2.26, 28.52], [1.77, 2.25, 28.52], [5.27, 6.0, 28.51], [1.79, 10.76, 28.49], [5.33, 13.88, 28.57], [1.69, 13.81, 28.64], [5.17, 10.81, 28.52], [6.97, 9.5, 29.3], [3.5, 15.21, 29.27], [1.78, 4.16, 30.18], [5.26, 4.18, 30.2], [5.18, 0.36, 30.04], [1.83, 0.34, 30.06], [5.25, 7.91, 30.04], [1.6, 7.85, 30.03], [4.8, 12.3, 30.33], [2.12, 12.12, 30.39], [7.0, 0.41, 31.68], [3.37, 7.89, 31.73], [3.51, 5.15, 31.66], [0.02, 3.38, 31.67], [3.51, 1.15, 31.56], [6.93, 7.16, 31.58], [1.58, 1.77, 32.88], [5.45, 1.84, 32.86], [5.08, 6.7, 32.97], [1.73, 6.47, 32.9], [5.92, 9.63, 53.17], [1.35, 9.19, 52.26], [6.88, 9.62, 52.06], [6.51, 8.44, 50.97], [6.94, 11.06, 51.33], [5.23, 6.75, 50.78], [1.5, 7.63, 50.87], [3.66, 10.82, 50.76], [3.59, 8.2, 50.73], [3.63, 9.55, 49.88], [4.86, 9.53, 49.01], [2.28, 9.47, 49.13], [5.73, 6.76, 48.76], [1.3, 6.75, 49.03], [0.07, 6.76, 48.11], [0.16, 10.94, 47.26], [0.14, 8.08, 47.26], [5.42, 9.51, 47.05], [1.91, 9.52, 47.05], [3.66, 8.08, 46.83], [3.67, 10.94, 46.83], [3.66, 6.76, 45.97], [4.98, 6.75, 45.2], [2.35, 6.77, 45.2], [5.87, 9.53, 45.03], [1.46, 9.5, 45.03], [0.15, 9.51, 44.26], [0.16, 8.19, 43.4], [0.14, 10.83, 43.4], [5.42, 6.77, 43.18], [1.91, 6.77, 43.18], [3.66, 10.83, 42.96], [3.67, 8.19, 42.96], [3.66, 9.51, 42.11], [4.98, 9.5, 41.33], [2.35, 9.52, 41.33], [5.87, 6.78, 41.17], [1.46, 6.75, 41.17], [0.15, 6.77, 40.39], [0.16, 10.94, 39.53], [0.14, 8.08, 39.54], [5.42, 9.51, 39.32], [1.91, 9.52, 39.32], [3.66, 8.08, 39.1], [3.67, 10.94, 39.1], [3.66, 6.77, 38.24], [4.96, 6.81, 37.44], [2.36, 6.82, 37.45], [5.78, 9.5, 37.31], [1.35, 9.42, 37.32], [0.06, 9.5, 36.51], [0.04, 8.16, 35.63], [0.1, 10.79, 35.66], [5.58, 6.26, 35.57], [1.97, 7.21, 35.46], [2.19, 11.42, 34.0], [2.91, 9.03, 34.73], [3.24, 10.28, 33.89], [4.6, 10.85, 34.33], [3.3, 9.94, 32.36], [5.92, 15.12, 53.17], [1.35, 14.68, 52.26], [6.88, 15.11, 52.06], [6.51, 13.93, 50.97], [6.94, 0.07, 51.33], [5.23, 12.24, 50.78], [1.5, 13.12, 50.87], [3.66, 16.31, 50.76], [3.59, 13.69, 50.73], [3.63, 15.05, 49.88], [4.86, 15.02, 49.01], [2.28, 14.97, 49.13], [5.73, 12.25, 48.76], [1.3, 12.25, 49.03], [0.07, 12.25, 48.11], [0.16, 16.43, 47.26], [0.14, 13.57, 47.26], [5.42, 15.0, 47.05], [1.91, 15.01, 47.05], [3.66, 13.57, 46.83], [3.67, 16.43, 46.83], [3.66, 12.26, 45.97], [4.98, 12.24, 45.2], [2.35, 12.26, 45.2], [5.87, 15.02, 45.03], [1.46, 14.99, 45.03], [0.15, 15.0, 44.26], [0.16, 13.69, 43.4], [0.14, 16.32, 43.4], [5.42, 12.26, 43.18], [1.91, 12.26, 43.18], [3.66, 16.32, 42.96], [3.67, 13.68, 42.96], [3.66, 15.0, 42.11], [4.98, 14.99, 41.33], [2.35, 15.01, 41.33], [5.87, 12.27, 41.17], [1.46, 12.25, 41.17], [0.15, 12.26, 40.39], [0.16, 16.43, 39.53], [0.14, 13.57, 39.54], [5.42, 15.0, 39.32], [1.91, 15.01, 39.32], [3.66, 13.57, 39.1], [3.67, 16.43, 39.1], [3.74, 12.25, 38.23], [5.12, 12.27, 37.58], [2.57, 12.21, 37.25], [5.89, 15.06, 37.3], [1.46, 14.95, 37.24], [0.13, 15.04, 36.49], [0.1, 13.74, 35.58], [0.16, 16.36, 35.63], [5.56, 12.18, 35.57], [2.1, 12.96, 35.35], [3.8, 16.38, 35.1], [4.17, 13.8, 35.25], [3.8, 15.01, 34.25], [4.7, 15.09, 33.08], [2.29, 14.7, 34.06], [5.92, 4.13, 53.17], [1.35, 3.7, 52.26], [6.88, 4.13, 52.06], [6.51, 2.95, 50.97], [6.94, 5.57, 51.33], [5.23, 1.26, 50.78], [1.5, 2.14, 50.87], [3.66, 5.33, 50.76], [3.59, 2.71, 50.73], [3.63, 4.06, 49.88], [4.86, 4.04, 49.01], [2.28, 3.98, 49.13], [5.73, 1.27, 48.76], [1.3, 1.26, 49.03], [0.07, 1.27, 48.11], [0.16, 5.45, 47.26], [0.14, 2.59, 47.26], [5.42, 4.02, 47.05], [1.91, 4.02, 47.05], [3.66, 2.59, 46.83], [3.67, 5.45, 46.83], [3.66, 1.27, 45.97], [4.98, 1.26, 45.2], [2.35, 1.28, 45.2], [5.87, 4.03, 45.03], [1.46, 4.01, 45.03], [0.15, 4.02, 44.26], [0.16, 2.7, 43.4], [0.14, 5.34, 43.4], [5.42, 1.28, 43.18], [1.91, 1.28, 43.18], [3.66, 5.34, 42.96], [3.67, 2.7, 42.96], [3.66, 4.02, 42.11], [4.98, 4.0, 41.33], [2.35, 4.02, 41.33], [5.87, 1.29, 41.17], [1.46, 1.26, 41.17], [0.15, 1.27, 40.39], [0.16, 5.45, 39.53], [0.14, 2.59, 39.54], [5.42, 4.02, 39.32], [1.91, 4.02, 39.32], [3.66, 2.59, 39.1], [3.67, 5.45, 39.1], [3.68, 1.27, 38.25], [5.01, 1.28, 37.49], [2.37, 1.19, 37.47], [6.02, 4.12, 37.31], [1.6, 3.93, 37.33], [0.32, 4.0, 36.53], [0.26, 2.67, 35.72], [0.44, 5.31, 35.67], [5.46, 1.38, 35.48], [1.99, 1.22, 35.44], [3.43, 5.41, 35.46], [3.63, 2.75, 35.55], [3.82, 4.08, 34.72], [5.32, 4.26, 34.52], [3.0, 3.89, 33.46]], "relaxed_positions_A": [[5.35, 5.36, 7.33], [1.64, 5.36, 7.33], [1.83, 2.92, 7.31], [5.17, 2.92, 7.31], [3.49, 6.33, 8.66], [7.01, 1.94, 8.63], [3.5, 3.44, 9.04], [7.01, 4.82, 9.06], [7.0, 9.51, 10.3], [3.51, 15.45, 10.51], [1.29, 12.09, 10.41], [5.65, 12.08, 10.38], [1.89, 7.66, 10.17], [5.1, 7.66, 10.17], [1.6, 0.62, 10.18], [5.42, 0.61, 10.19], [5.25, 4.12, 10.57], [1.75, 4.12, 10.57], [0.0, 15.51, 11.15], [3.5, 9.2, 11.17], [1.77, 6.02, 12.06], [5.26, 2.23, 12.07], [1.75, 2.23, 12.07], [5.24, 6.02, 12.06], [1.79, 10.62, 12.14], [5.24, 14.0, 11.85], [1.79, 14.01, 11.85], [5.23, 10.61, 12.13], [7.02, 9.28, 13.0], [3.51, 15.28, 13.17], [1.76, 4.12, 13.65], [5.27, 4.12, 13.65], [5.09, 0.55, 13.81], [1.93, 0.55, 13.81], [5.44, 7.68, 13.81], [1.58, 7.68, 13.81], [5.27, 12.36, 13.92], [1.76, 12.36, 13.92], [0.0, 15.78, 14.73], [3.51, 8.94, 14.73], [3.51, 4.85, 15.14], [0.0, 3.38, 15.14], [3.51, 1.44, 15.48], [0.0, 6.8, 15.48], [5.44, 14.11, 15.62], [1.58, 14.11, 15.62], [1.93, 10.6, 15.62], [5.09, 10.6, 15.62], [1.58, 2.36, 16.73], [5.44, 2.36, 16.73], [5.09, 5.87, 16.73], [1.93, 5.87, 16.73], [3.51, 15.03, 16.87], [0.0, 9.68, 16.87], [3.51, 11.62, 17.21], [0.0, 13.09, 17.21], [0.0, 0.7, 17.62], [3.51, 7.54, 17.62], [1.76, 4.12, 18.44], [5.27, 4.12, 18.44], [1.93, 15.92, 18.54], [5.09, 15.92, 18.54], [1.58, 8.79, 18.54], [5.44, 8.79, 18.54], [5.27, 12.36, 18.7], [1.76, 12.36, 18.7], [0.0, 7.2, 19.56], [3.51, 1.04, 19.56], [1.76, 14.21, 20.29], [5.27, 10.5, 20.29], [1.76, 10.5, 20.29], [5.27, 14.21, 20.29], [1.76, 2.53, 20.29], [5.27, 5.71, 20.29], [1.76, 5.71, 20.29], [5.27, 2.53, 20.29], [0.0, 1.04, 21.03], [3.51, 7.2, 21.03], [1.76, 12.36, 21.88], [5.27, 12.36, 21.88], [5.09, 8.79, 22.05], [1.93, 8.79, 22.05], [5.44, 15.92, 22.05], [1.58, 15.92, 22.05], [5.27, 4.12, 22.15], [1.76, 4.12, 22.15], [0.0, 7.54, 22.97], [3.51, 0.7, 22.97], [3.51, 13.09, 23.37], [0.0, 11.62, 23.37], [3.51, 9.68, 23.71], [0.0, 15.03, 23.71], [5.44, 5.87, 23.86], [1.58, 5.87, 23.86], [1.93, 2.36, 23.86], [5.09, 2.36, 23.86], [1.58, 10.6, 24.97], [5.44, 10.6, 24.97], [5.09, 14.11, 24.97], [1.93, 14.11, 24.97], [3.51, 6.8, 25.11], [0.0, 1.44, 25.11], [3.51, 3.38, 25.45], [0.0, 4.85, 25.45], [0.0, 8.94, 25.85], [3.51, 15.78, 25.85], [1.76, 12.36, 26.67], [5.27, 12.36, 26.67], [1.93, 7.68, 26.78], [5.09, 7.68, 26.78], [1.58, 0.55, 26.78], [5.44, 0.55, 26.78], [5.27, 4.12, 26.94], [1.76, 4.12, 26.94], [0.03, 15.42, 27.73], [3.47, 9.28, 27.71], [1.7, 5.97, 28.5], [5.19, 2.27, 28.53], [1.78, 2.25, 28.54], [5.24, 5.98, 28.53], [1.77, 10.78, 28.55], [5.34, 13.92, 28.51], [1.61, 13.8, 28.63], [5.1, 10.86, 28.54], [6.91, 9.52, 29.32], [3.45, 15.23, 29.14], [1.71, 4.16, 30.23], [5.18, 4.17, 30.27], [5.09, 0.37, 30.04], [1.81, 0.34, 30.07], [5.18, 7.91, 30.05], [1.45, 7.8, 30.05], [4.18, 12.46, 30.02], [2.55, 10.61, 30.75], [6.96, 0.48, 31.66], [3.29, 7.82, 31.69], [3.4, 5.16, 31.81], [-0.05, 3.35, 31.74], [3.46, 1.16, 31.61], [6.81, 7.02, 31.58], [1.53, 1.75, 32.94], [5.41, 1.82, 32.93], [4.97, 6.72, 33.03], [1.64, 6.5, 32.97], [5.85, 9.64, 53.26], [1.29, 9.2, 52.36], [6.82, 9.63, 52.16], [6.45, 8.45, 51.06], [6.88, 11.07, 51.43], [5.17, 6.76, 50.88], [1.44, 7.64, 50.96], [3.59, 10.83, 50.86], [3.53, 8.21, 50.83], [3.57, 9.57, 49.98], [4.8, 9.54, 49.11], [2.22, 9.49, 49.22], [5.67, 6.77, 48.86], [1.24, 6.77, 49.13], [0.01, 6.77, 48.21], [0.1, 10.95, 47.36], [0.08, 8.1, 47.36], [5.36, 9.52, 47.14], [1.85, 9.53, 47.14], [3.6, 8.09, 46.92], [3.61, 10.95, 46.92], [3.6, 6.78, 46.06], [4.91, 6.76, 45.29], [2.29, 6.78, 45.29], [5.81, 9.54, 45.13], [1.4, 9.51, 45.13], [0.09, 9.52, 44.35], [0.1, 8.21, 43.49], [0.08, 10.84, 43.49], [5.36, 6.78, 43.28], [1.85, 6.78, 43.28], [3.6, 10.84, 43.06], [3.61, 8.2, 43.06], [3.6, 9.52, 42.2], [4.91, 9.51, 41.43], [2.29, 9.53, 41.43], [5.81, 6.79, 41.26], [1.4, 6.77, 41.26], [0.09, 6.78, 40.49], [0.1, 10.95, 39.63], [0.08, 8.1, 39.63], [5.36, 9.52, 39.41], [1.85, 9.53, 39.41], [3.6, 8.09, 39.19], [3.61, 10.95, 39.19], [3.59, 6.79, 38.34], [4.87, 6.82, 37.51], [2.28, 6.81, 37.57], [5.7, 9.49, 37.4], [1.27, 9.41, 37.43], [-0.02, 9.5, 36.61], [-0.04, 8.16, 35.72], [0.02, 10.78, 35.77], [5.5, 6.29, 35.64], [1.87, 7.15, 35.57], [2.13, 11.37, 34.22], [2.85, 8.96, 34.9], [3.18, 10.24, 34.1], [4.55, 10.78, 34.55], [3.25, 9.89, 32.59], [5.85, 15.13, 53.26], [1.29, 14.69, 52.36], [6.82, 15.12, 52.16], [6.45, 13.94, 51.06], [6.88, 0.09, 51.43], [5.17, 12.25, 50.88], [1.44, 13.13, 50.96], [3.59, 16.32, 50.86], [3.53, 13.7, 50.83], [3.57, 15.06, 49.98], [4.8, 15.04, 49.11], [2.22, 14.98, 49.22], [5.67, 12.27, 48.86], [1.24, 12.26, 49.13], [0.01, 12.26, 48.21], [0.1, 16.44, 47.36], [0.08, 13.59, 47.36], [5.36, 15.02, 47.14], [1.85, 15.02, 47.14], [3.6, 13.59, 46.92], [3.61, 16.44, 46.92], [3.6, 12.27, 46.06], [4.91, 12.25, 45.29], [2.29, 12.27, 45.29], [5.81, 15.03, 45.13], [1.4, 15.0, 45.13], [0.09, 15.01, 44.35], [0.1, 13.7, 43.49], [0.08, 16.33, 43.49], [5.36, 12.27, 43.28], [1.85, 12.27, 43.28], [3.6, 16.33, 43.06], [3.61, 13.7, 43.06], [3.6, 15.01, 42.2], [4.91, 15.0, 41.43], [2.29, 15.02, 41.43], [5.81, 12.28, 41.26], [1.4, 12.26, 41.26], [0.09, 12.27, 40.49], [0.1, 16.44, 39.63], [0.08, 13.59, 39.63], [5.36, 15.02, 39.41], [1.85, 15.02, 39.41], [3.6, 13.59, 39.19], [3.61, 16.44, 39.19], [3.67, 12.26, 38.33], [5.05, 12.28, 37.68], [2.49, 12.23, 37.36], [5.82, 15.06, 37.41], [1.39, 14.94, 37.35], [0.06, 15.05, 36.59], [0.04, 13.75, 35.68], [0.09, 16.37, 35.74], [5.51, 12.2, 35.67], [2.04, 12.98, 35.46], [3.74, 16.39, 35.23], [4.12, 13.8, 35.35], [3.72, 15.03, 34.38], [4.61, 15.13, 33.19], [2.22, 14.72, 34.21], [5.85, 4.15, 53.26], [1.29, 3.71, 52.36], [6.82, 4.14, 52.16], [6.45, 2.96, 51.06], [6.88, 5.58, 51.43], [5.17, 1.27, 50.88], [1.44, 2.15, 50.96], [3.59, 5.34, 50.86], [3.53, 2.72, 50.83], [3.57, 4.07, 49.98], [4.8, 4.05, 49.11], [2.22, 3.99, 49.22], [5.67, 1.28, 48.86], [1.24, 1.27, 49.13], [0.01, 1.28, 48.21], [0.1, 5.46, 47.36], [0.08, 2.6, 47.36], [5.36, 4.03, 47.14], [1.85, 4.04, 47.14], [3.6, 2.6, 46.92], [3.61, 5.46, 46.92], [3.6, 1.29, 46.06], [4.91, 1.27, 45.29], [2.29, 1.29, 45.29], [5.81, 4.05, 45.13], [1.4, 4.02, 45.13], [0.09, 4.03, 44.35], [0.1, 2.71, 43.49], [0.08, 5.35, 43.49], [5.36, 1.29, 43.28], [1.85, 1.29, 43.28], [3.6, 5.35, 43.06], [3.61, 2.71, 43.06], [3.6, 4.03, 42.2], [4.91, 4.02, 41.43], [2.29, 4.04, 41.43], [5.81, 1.3, 41.26], [1.4, 1.27, 41.26], [0.09, 1.29, 40.49], [0.1, 5.46, 39.63], [0.08, 2.6, 39.63], [5.36, 4.03, 39.41], [1.85, 4.04, 39.41], [3.6, 2.6, 39.19], [3.61, 5.46, 39.19], [3.62, 1.29, 38.33], [4.94, 1.3, 37.58], [2.32, 1.22, 37.55], [5.95, 4.14, 37.41], [1.53, 3.95, 37.43], [0.25, 4.02, 36.63], [0.2, 2.69, 35.8], [0.37, 5.34, 35.78], [5.4, 1.38, 35.56], [1.92, 1.23, 35.52], [3.31, 5.41, 35.5], [3.56, 2.78, 35.59], [3.77, 4.1, 34.78], [5.28, 4.32, 34.64], [3.05, 3.85, 33.46]], "largest_force_eV_per_A": 0.034}, "notes_on_the_results": {"warnings": ["Alone, the slab of PdSe has states deep in its gap, as a face that isn't fully reconstructed does. Its bare levels, the dipole and the work may therefore be far from a real surface's, and so may the line-up where the crystals hardly bond.", "The joined cell has next to no gap in r²SCAN, so the offsets depend on how the states there are filled.", "The joined cell has rearranged, moving an atom of Pd in PdSe by 1.9 Å and an atom of O in InPO₄ by 1.9 Å, and another search could end elsewhere.", "Alone, the slab of PdSe has rearranged, moving an atom of Pd by 2.1 Å. Its bare levels are that slab's, and the work is measured against it."]}, "run_times": ["structure search with the learned potential PET-MAD and D3 (324 atoms): 1,496 s on 16 vCPUs (Intel Xeon).", "r²SCAN+rVV10 potentials and edges of a bulk crystal in our DFT code, 2 runs (12 to 48 atoms): 8 to 15 s each on 16 vCPUs (AMD EPYC).", "HSE06 band edges of a bulk crystal in our DFT code (48 atoms): 32 s on 60 vCPUs (AMD EPYC).", "HSE06 band edges of a bulk crystal in our DFT code (12 atoms): 18 s on 16 vCPUs (AMD EPYC).", "r²SCAN+rVV10 relaxation of a slab in our DFT code, 4 runs (144 to 324 atoms): 438 to 3,759 s each on 16 vCPUs (AMD EPYC, Intel Xeon).", "r²SCAN+rVV10 single point of a slab in our DFT code (324 atoms): 478 s on 60 vCPUs (AMD EPYC).", "r²SCAN+rVV10 single point of a slab in our DFT code, 2 runs (144 to 180 atoms): 222 to 312 s each on 16 vCPUs (AMD EPYC, Intel Xeon)."]}